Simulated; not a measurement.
{"formula": "Fr3WH7", "space_group": "Fmm2", "property": "magnetic ground state among collinear orders", "method": {"name": "r²SCAN", "program": "dft", "known_error": "On insulators without a U in our tests, it told rightly whether a magnet has a net moment or is an antiferromagnet in 124 of 135, missed measured ordered moments by 0.4 μB on average, and gave an order to 9 of 22 that really have none."}, "notes": ["The moments are spins alone, and a site's is that within a sphere whose radius is about 0.4 of its atom's shortest bond.", "The values with spin–orbit coupling rest on a further run, with no atom moved and the spins started along c. All the others leave it out.", "Nearly all the compounds of Fr from which the hull is built are copies of like elements' compounds, so a missing competing phase is likelier than usual.", "The magnetic orders were compared without spin–orbit coupling, which is strong on W, and can change which is lowest."], "caution": "Some of these results are doubtful; see the notes after them.", "structure": {"cell": {"a": 9.502, "b": 10.028, "c": 9.269}, "sites": [["Fr", "4a", 0, 0, 0], ["Fr", "8b", 0.25, 0.25, 0.2373], ["W", "4a", 0, 0, 0.4812], ["H", "4a", 0, 0, 0.677], ["H", "8c", 0, 0.1859, 0.4812], ["H", "8d", 0.1074, 0, 0.3239], ["H", "8d", 0.182, 0, 0.5367]], "relaxed_in": "r²SCAN", "starting_structure": "a guess, made by putting other elements into another crystal's structure, with its cell estimated from like compounds, by learned potentials and a fit to DFT's volumes"}, "values": {"magnetic_order": "antiferromagnetic", "kind_of_order_is_decided_in_this_method": true, "net_moment_μB_per_formula_unit": 0.0, "site_moments_μB": {"W": [0.57, -0.57]}, "with_spin_orbit": {"sizes_of_spin_moments_μB": {"W": 0.57}}, "without_it_on_the_same_k_points": {"sizes_of_spin_moments_μB": {"W": 0.57}}, "list_of_orders": [{"order": "the ground state's order (spins opposed in all of the W–W pairs at 6.64 Å and none at 6.83 Å)", "energy_meV_per_magnetic_atom": -5.1}, {"order": "spins opposed in all of the W–W pairs at 6.64 Å and all at 6.83 Å", "energy_meV_per_magnetic_atom": -4.9}, {"order": "spins opposed in none of the W–W pairs at 6.64 Å and all at 6.83 Å", "energy_meV_per_magnetic_atom": -4.1}, {"order": "spins opposed in half of the W–W pairs at 6.64 Å and half at 6.83 Å", "energy_meV_per_magnetic_atom": -3.9}, {"order": "parallel spins", "energy_meV_per_magnetic_atom": 0}]}, "ground_state": {"method": "r²SCAN", "program": "dft", "energy_above_hull_meV_per_atom": 0}, "notes_on_the_results": {"notes": ["By their coarse meshes of k-points, the list's energies can be several meV off.", "Spins are opposed in all of the W–W pairs at 6.64 Å and in none at 6.83 Å. The spins form alternating (100) layers, 4.8 Å apart. With its spins parallel, the net moment is 2.00 μB per formula unit, which counts the spin outside the spheres too.", "This is the lowest state found from six collinear starts. The list's distances and energies, per W, are from rougher runs with fewer k-points, on the structure relaxed from parallel spins. With the full k-points, and relaxed only where that promised a gain, this state lies 4.9 meV per W below parallel spins. Relaxing this order promised next to no gain, so its structure is the one to which the parallel start relaxed. The list leaves out the state without moments, which lies at +986.", "Without a U, the gap in r²SCAN of a compound with moments on an open d shell can be several times too narrow."]}}